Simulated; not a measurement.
{"formula": "SrY4Al5", "space_group": "P4/mmm", "property": "orbital make-up of the electronic states", "method": {"name": "r²SCAN, with Löwdin's projections of the states", "program": "our DFT code", "known_error": "In our tests on 61 crystals, our DFT code and VASP agreed within 0.05 eV on a centre and 1 point on a share nine times in ten, but another choice of orbitals often changes a share by 10 to 60% of itself, and typically moves a centre by 0.1 eV, or by 0.3 for an early metal's d and 0.7 for a metal's p."}, "notes": ["Our DFT code projects the states on free atoms' orbitals, made orthogonal by Löwdin's method, and our own script averages over energy, so counts and shares are approximate.", "A shell's centre is the mean energy of the middle 80% of its filled states, over all its element's atoms, and its marks are the means around their 10% and 90% points. Its count includes its share of the bonds, so a formally empty shell has one too.", "Energies are from the Fermi level, and states are counted down to −17 eV. A shell may have gaps between its marks, so its centre is a mean and needn't be a level. Weight in a distant band can pull a mark far out, and the centre too.", "Densities of states are of both spins, and are converged to about 5%, except beside narrow peaks and in dips. Those at the Fermi level are averaged over about 0.1 eV, so beside a steep edge they take in its tail.", "The rest of the states lies in shells that aren't named, such as most elements' outer s, or in no orbital, as between the atoms. Most metals' empty p shells aren't projected on, so their neighbours' counts and shares take in part of that weight.", "The empty d shell of Sr is projected on for the shares, and not for the counts.", "The d shells of Sr and Y are wide enough to take in part of the neighbours' states, so their weight in the filled states and at the Fermi level can be too high."], "structure": {"cell": {"a": 3.657, "c": 18.437}, "sites": [["Sr", "1a", 0, 0, 0], ["Y", "2g", 0, 0, 0.2114], ["Y", "2g", 0, 0, 0.4041], ["Al", "1d", 0.5, 0.5, 0.5], ["Al", "2h", 0.5, 0.5, 0.1192], ["Al", "2h", 0.5, 0.5, 0.3081]], "relaxed_in": "r²SCAN", "starting_structure": "a guess, made by putting other elements into a known structure and scaling its cell"}, "values": {"filled_shells": {"Y 4d": {"electrons_per_atom": 2.2, "centre_eV": -2.11, "lower_mark_eV": -5.1, "upper_mark_eV": -0.4}, "Al 3p": {"electrons_per_atom": 2.3, "centre_eV": -2.01, "lower_mark_eV": -4.7, "upper_mark_eV": -0.6}}, "states_at_the_fermi_level_per_eV_per_atom": 0.4, "mean_states_per_eV_per_atom_in_ranges_from_the_fermi_level": {"−1.5 to 0 eV": 0.57, "−0.3 to 0 eV": 0.47, "0 to 0.3 eV": 0.4, "0 to 1.5 eV": 0.83}, "shares_at_the_fermi_level_percent": {"Y 4d": 51, "Al 3p": 26, "Sr 4d": 11, "the rest": 12}, "states_at_the_fermi_level_per_eV_per_atom_of_its_element": {"Sr 4d": 0.46, "Y 4d": 0.52, "Al 3p": 0.21}}, "ground_state": {"method": "r²SCAN", "program": "our DFT code", "energy_above_hull_meV_per_atom": 95, "magnetic_order": "none"}, "notes_on_the_results": {"notes": ["Within 1.5 eV of the Fermi level the density of states, per eV and atom and averaged over about 0.1 eV, is highest (1.23) at +1.15 eV. Within 1.5 eV of the Fermi level it is lowest (0.38) at +0.05 eV."]}, "run_times": {"this_property": ["Our DFT code, r²SCAN single point with density of states, 2 runs (10 atoms, 300 k-points, 1,296-point k-mesh for the density of states): 13 s each on 16 vCPUs (AMD EPYC).", "Of these, the runs added for the analysis of the shells (methods run: r²SCAN) used 3.5 vCPU-minutes.", "Of these, the runs added for the analysis of the Fermi level (methods run: r²SCAN) used 3.5 vCPU-minutes.", "A calculation may also rest on runs that weren't added for it."]}}